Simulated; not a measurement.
{"formula": "Ba5VN5", "space_group": "C2/m", "property": "magnetic ground state among collinear orders", "method": {"name": "r²SCAN+rVV10", "program": "dft", "known_error": "On metals with no moment on V to Ni or in an f shell in our tests, it told rightly whether a magnet has a net moment or is an antiferromagnet in 4 of 7, gave moments to 7 of 18 that have no magnetic order, and made weak magnets' moments several times too large. Its competing phases and elements may have used one too. Put on one zero, their energies agreed within 0.13 meV per atom in nine of ten, but about one magnetic run in fifty ended in another state."}, "notes": ["The moments are spins alone, and a site's is that within a sphere whose radius is about 0.4 of its atom's shortest bond.", "A label such as N1 counts that element's sites, in the structure's order.", "The polarisation is averaged over about 0.1 eV, and is negative since it favours the spin of the negative moments."], "caution": "Some of these results are doubtful; see the notes after them.", "values": {"magnetic_order": "ferrimagnetic", "kind_of_order_is_decided_in_this_method": false, "net_moment_μB_per_formula_unit": 0.0, "site_moments_μB": {"N1": 0.22}, "spin_polarisation_at_fermi_level_percent": -90, "whole_band_gap_of_the_insulating_spin_eV": 0.38, "list_of_orders": [{"order": "spins opposed in none of the N1–N1 pairs at 3.72 Å, all at 7.59 Å and all at 7.62 Å", "energy_meV_per_magnetic_atom": -0.1}, {"order": "parallel spins on N1", "energy_meV_per_magnetic_atom": 0}, {"order": "spins opposed in none of the N1–N1 pairs at 3.72 Å, all at 7.59 Å and none at 7.62 Å", "energy_meV_per_magnetic_atom": 0.2}, {"order": "spins opposed in none of the N1–N1 pairs at 3.72 Å, none at 7.59 Å and all at 7.62 Å", "energy_meV_per_magnetic_atom": 0.2}, {"order": "spins opposed in all of the N1–N1 pairs at 3.72 Å, half at 7.59 Å and none at 7.62 Å", "energy_meV_per_magnetic_atom": 0.7}]}, "structure": {"cell": {"a": 10.561, "b": 11.84, "c": 9.427, "beta": 111.7}, "sites": [["Ba", "4i", 0.0822, 0, 0.1937], ["Ba", "4i", 0.3372, 0, 0.0014], ["Ba", "4i", 0.3948, 0, 0.6244], ["Ba", "8j", 0.1711, 0.2641, 0.7611], ["V", "4g", 0, 0.2415, 0], ["N", "4i", 0.3529, 0, 0.3144], ["N", "8j", 0.0646, 0.3292, 0.1691], ["N", "8j", 0.1336, 0.1484, 0.9916]], "relaxed_in": "r²SCAN+rVV10", "starting_structure": "a guess, made by putting other elements into another crystal's structure, and relaxing or resizing it with learned potentials"}, "ground_state": {"method": "r²SCAN+rVV10", "program": "dft", "energy_above_hull_meV_per_atom": 22}, "notes_on_the_results": {"notes": ["By their coarse meshes of k-points, the list's energies can be several meV off.", "The magnetic order is undecided, since the lowest states are too close to rank with confidence. The values are for one of them. The sites' moments are cancelled by an opposed spin that is spread over the other atoms and between them. DFT often gives a metal weak moments that the real one lacks, so this one's may not be real.", "No state is clearly lower than this one, of those found from 14 collinear starts. The list's distances and energies, per magnetic atom, are from rougher runs with fewer k-points, on the structure relaxed from parallel spins. With the full k-points, and relaxed only where that promised a gain, the best other state lies 0.1 meV per magnetic atom lower. That is so slight that the state that parallel spins led to is shown by convention. The list leaves out further states, from +0.9 up. The atoms that count as magnetic here are 1/5 of the N.", "It is a half-metal, with its gap in the spin of the positive moments. The polarisation's average reaches an edge of that gap, so the polarisation isn't a half-metal's 100% in the other spin, and the crystal may only be near one.", "The ground state's bands, in r²SCAN+rVV10, touch or overlap only slightly, and that functional can close a real gap."]}}